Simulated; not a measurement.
{"interface": "coincidence interface of Mo(110) with N-terminated wurtzite AlN(000-1)", "series": ["Clean interfaces of Mo(110) with liners and caps", "Clean interfaces of conductors with N-terminated wurtzite AlN(000-1)"], "method": "Plane-wave PAW r²SCAN in our DFT code, at 0 K, with a smooth cutoff centred on 510 eV. The cell is a superlattice of 152 atoms and 84 Å², with no vacuum. The wire, Mo, has its own lattice, and its partner is strained to fit. The atoms and the period were relaxed with 3×3 k-points in the plane and 0.25 eV of Gaussian smearing. The works are from single points with 5×4 k-points and 0.2 eV, extrapolated to no smearing, each with a search for lower electronic states, magnetic ones included. The superlattice's k-points are staggered along z on purpose, for which our DFT code can warn of an asymmetric mesh. A parted cell has 13 Å of vacuum and a dipole correction, and was shaken and relaxed, with the atoms at the superlattice's second interface held. No reconstruction of a bare face was searched for. r²SCAN+rVV10, PBEsol and RPBE are single points on those structures, scaled to their own volumes of Mo.", "search": "The learned potentials PET-MAD-XS and PET-MAD proposed forms of a slab, in two independent searches. They made 88 relaxations and 96 short anneals, over translations of one crystal and over the number of Mo atoms at the interface. DFT's low forms then had 8 anneals of 20 ps on another learned potential. The orientation and the partner's termination were chosen, and not searched. The interface was kept sharp, so mixing and reaction weren't tried. r²SCAN relaxed 7 of the forms. The lowest (on the finer mesh, where several were close), or a more symmetric one within 0.03 eV of it, was closed into the superlattice, whose second interface is as cut. That was relaxed again when shaken, and with the potential's likeliest vacancies and extra Mo atoms. Nothing there was over 0.05 eV lower.", "known_errors": "On the same structures of nine interfaces with small repeats and no magnetic metal, two of them with compound wires, VASP's r²SCAN (with rVV10 for one), on other k-points, gave works of separation within 0.05 J/m², and within 1.4%, of our DFT code's. In 12 interfaces with elemental wires that were drawn at random, and in five on SiO2, further anneals of twice the length, from another seed, found no form over 0.05 eV lower. No conductor's thickness was tested. A real liner is often amorphous, off its formula, oxidised or mixed with the wire, and a small cell has no widely spaced misfit dislocations.", "lab_check": "This sort missed its lab check, of works of adhesion. Differences between pairs were off by 1.35 J/m², or 143% of their measured size. Ours was the weakest of the one to three interfaces that we calculated for a pair. Those are at 0 K, and their bare faces can be far more reactive than real ones, while most measurements were made hot.", "works": {"about": "The work of adhesion parts the two materials, and leaves a perfect face of Mo. It's also the work of separation. The last work parts the wire itself, and leaves its 12 nearest atoms in the cell on the partner, in the nearest minimum.", "work_of_adhesion_J_m2": {"r²SCAN": 4.03, "r²SCAN+rVV10": 4.59, "PBEsol": 4.54, "RPBE": 3.42}, "work_of_parting_within_the_wire_J_m2": {"r²SCAN": 5.54, "r²SCAN+rVV10": 6.2, "PBEsol": 5.84, "RPBE": 4.81}, "with_a_thicker_partner": {"about": "The change in r²SCAN's work of adhesion, on the relaxations' mesh, when the partner's middle is repeated and both cells are relaxed again.", "changes": [{"partner_thickness_A": 20.3, "J_m2": 0.03, "percent": 0.7}, {"partner_thickness_A": 30.3, "J_m2": 0.04, "percent": 0.9}]}, "weaker_cut_by_the_works_of_separation_and_of_parting": {"between the materials": ["r²SCAN", "r²SCAN+rVV10", "PBEsol", "RPBE"]}}, "r²SCAN": {"surface_cells_of_wire_and_partner": [6, 5], "angle_between_their_shortest_lattice_vectors_deg": 19.5, "wire_strain_percent": 0, "partner_principal_strains_percent": [1.4, -0.6], "wire_thickness_A": 13.3, "partner_thickness_A": 10.4, "wire_atoms_in_a_full_layer": 12, "wire_atoms_added_at_the_interface": 0, "wires_outer_layers": [{"atoms": 12, "spacing_from_the_partners_first_layer_A": 2.01}], "pairs_across_the_interface": {"Mo-Al": {"shortest_A": 2.73, "within_3.3_A": {"pairs_per_nm2": 21.4, "mean_A": 2.97}}, "Mo-N": {"shortest_A": 2.14, "within_2.7_A": {"pairs_per_nm2": 21.4, "mean_A": 2.39}}}, "layers": {"the wire's first layer": {"Mo": {"atoms": 12, "bader_charge_e": 0.28, "range_of_heights_A": 0.04}}, "the partner's first layer": {"N": {"atoms": 10, "bader_charge_e": -2.27, "range_of_heights_A": 0.27}}, "the wire's middle": {"Mo": {"atoms": 24, "bader_charge_e": 0.01}}, "the partner's middle": {"Al": {"atoms": 20, "bader_charge_e": 2.5}, "N": {"atoms": 20, "bader_charge_e": -2.5}}}, "work_functions_of_the_bare_faces_eV": {"wire": 4.58}, "sum_of_the_sizes_of_the_atoms_moments_muB": {"joined": 0.0, "parted between the materials": 6.3, "parted within the wire": 0.0}, "with_more_or_fewer_of_the_wires_atoms": {"about": "These are on the relaxations' mesh, with atoms taken from or given to bulk Mo. The search's slabs have only about 8 Å of the wire, with a free face, and could slide and rebuild. The defects began in the wire's first two layers, and were relaxed with the period and the second interface held, so the two can differ.", "lowest_formation_energy_found_in_the_superlattice_eV": {"vacancy": 0.63, "extra atom": 4.67}, "lowest_slab_found_by_atoms_added_eV": {"-2": 1.15, "-1": 0.48, "0": 0.0, "+1": 4.31}}}, "structure": {"about": "The superlattice's repeat, relaxed in r²SCAN, in Å. The interface is at z = 11.89, with the wire below it, and x is the wire's [-111].", "cell": [[5.457, 0.0, 0.0], [-2.729, 7.718, 0.0], [-1.044, -0.661, 23.784]], "atoms": ["Mo 3.104 0.430 1.998", "Mo -0.505 2.989 2.007", "Mo 2.206 2.987 2.015", "Mo 0.387 0.437 2.017", "Mo -1.436 5.565 2.027", "Mo 1.308 5.581 2.037", "Mo 1.302 1.708 4.238", "Mo 3.118 4.283 4.243", "Mo 2.205 6.862 4.243", "Mo -0.524 6.860 4.248", "Mo 4.026 1.713 4.250", "Mo 0.392 4.281 4.252", "Mo -0.523 2.999 6.455", "Mo -1.427 5.566 6.471", "Mo 1.295 5.569 6.477", "Mo 3.118 0.426 6.477", "Mo 2.209 3.001 6.485", "Mo 0.387 0.428 6.486", "Mo 3.122 4.280 8.685", "Mo 1.270 1.716 8.690", "Mo 0.397 4.296 8.697", "Mo 2.229 6.844 8.703", "Mo 3.997 1.706 8.724", "Mo -0.496 6.873 8.725", "Mo 3.167 0.461 10.862", "Mo 0.325 0.398 10.877", "Mo -1.286 5.600 10.879", "Mo 1.365 5.497 10.892", "Mo 2.071 2.972 10.900", "Mo -0.625 3.002 10.906", "N 1.885 1.346 12.759", "N 4.546 -0.170 12.823", "N 1.832 4.414 12.874", "N -0.918 5.957 13.007", "N -0.858 2.902 13.027", "Al -2.716 5.974 13.484", "Al 0.048 1.362 13.489", "Al 2.744 -0.212 13.502", "Al 0.038 4.435 13.527", "Al 2.805 2.895 13.530", "N 0.063 1.336 15.380", "N -2.710 5.986 15.383", "N 2.772 -0.178 15.386", "N 2.763 2.890 15.406", "N 0.051 4.440 15.426", "Al -0.889 5.985 15.976", "Al -0.871 2.886 15.987", "Al 4.578 -0.190 15.994", "Al 1.847 4.443 16.007", "Al 1.849 1.350 16.014", "N -0.888 5.989 17.869", "N -0.884 -0.187 17.880", "N -0.891 2.878 17.884", "N 1.848 4.444 17.891", "N 1.836 1.353 17.900", "Al 0.029 4.434 18.463", "Al 2.771 -0.192 18.486", "Al -2.687 5.990 18.487", "Al 2.758 2.900 18.496", "Al 0.033 1.344 18.509", "N 0.030 4.419 20.343", "N 2.791 -0.190 20.369", "N -2.669 5.993 20.377", "N 2.750 2.907 20.392", "N 0.039 1.337 20.422", "Al 1.821 4.477 21.002", "Al -0.838 5.965 21.004", "Al -0.905 2.879 21.017", "Al 1.855 1.349 21.027", "Al -0.875 -0.212 21.061", "Mo 0.250 1.088 23.520", "Mo 1.128 6.134 23.608", "Mo 2.109 3.602 23.628", "Mo 2.974 1.014 23.633", "Mo -0.612 3.683 23.651", "Mo -1.612 6.201 23.652"]}, "run_times": ["search for the interface's forms with the learned potentials PET-MAD-XS and PET-MAD, 2 runs (128 atoms): 775 to 891 s each on 16 vCPUs (AMD EPYC).", "r²SCAN relaxation of a bulk crystal, in our DFT code, 2 runs (2 to 4 atoms): 7 to 11 s each on 8 vCPUs (AMD EPYC).", "r²SCAN relaxation, in our DFT code, 4 runs (126 to 129 atoms): 93 to 163 s each on 16 vCPUs (AMD EPYC).", "anneals by molecular dynamics, and relaxations with a learned potential, and not DFT, 2 runs (127 to 128 atoms): 347 to 387 s each on one shared H100.", "r²SCAN relaxation, in our DFT code, 14 runs (127 to 153 atoms): 9 to 71 s each on one H200.", "search for the second interface's translation with the learned potential PET-MAD (152 atoms): 176 s on 8 vCPUs (AMD EPYC).", "search for vacancies and extra atoms with the learned potential PET-MAD (152 atoms): 105 s on 16 vCPUs (Intel Xeon).", "r²SCAN single point, in our DFT code, 4 runs (152 atoms): 47 to 160 s each on one H200.", "r²SCAN+rVV10 relaxation of a bulk crystal, in our DFT code (2 atoms): 8 s on 8 vCPUs (AMD EPYC).", "r²SCAN+rVV10 single point, in our DFT code, 3 runs (152 atoms): 45 to 162 s each on one H200.", "PBEsol relaxation of a bulk crystal, in our DFT code (2 atoms): 7 s on 8 vCPUs (AMD EPYC).", "PBEsol single point, in our DFT code, 3 runs (152 atoms): 28 to 91 s each on one H200.", "RPBE relaxation of a bulk crystal, in our DFT code (2 atoms): 9 s on 8 vCPUs (AMD EPYC).", "RPBE single point, in our DFT code, 3 runs (152 atoms): 27 to 101 s each on one H200.", "r²SCAN relaxation, in our DFT code, 6 runs (152 to 312 atoms): 56 to 1,857 s each on 32 vCPUs (Intel Xeon)."]}